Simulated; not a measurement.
{"material": "Fm-3m YSe(100) on Fm-3m LaP(100)", "family": "metals on semiconductors and insulators", "design": {"substrate": "LaP", "film": "YSe", "fit": 1}, "method": "One abrupt interface between two stoichiometric slabs in vacuum, at 0 K, with the film strained to the substrate. Indices are on the axes of each space group's standard setting. Each crystal was relaxed beforehand in r²SCAN+rVV10 in VASP. The learned potential PET-MAD ranked its faces and endings, and with D3 chose the arrangement, and but for magnetic metals and some other magnets set the film's thinning and inner displacements and each slab's far face, which DFT holds as they are. r²SCAN+rVV10 in our DFT code (PAW, 480 eV, dipole correction) relaxed up to 6 Å on each side of the interface, and the same atoms of each slab alone, for up to three pairs of endings. The values are those of the pair with the highest work of separation less the cost of its two cuts, which is the potential's less what the bare slabs gain in DFT. Band edges are those of the unstrained bulk crystals in HSE06, plus any spin–orbit shift from r²SCAN in VASP, lined up by the atoms' potentials in each slab's middle, and followed to the interface along any field there.", "check_against_measurements": {"summary": "The barriers were compared with published measurements on 249 pairs, whatever face was measured and with a pair's two barriers related by its measured gap, and were 0.45 eV off for electrons and 0.53 for holes (root mean square), with the largest misses on wide gaps. Their differences between two substrates under one metal beat predicting none, though for electrons only narrowly without the gaps of over 5 eV, but those between two metals on one substrate didn't: they were 0.44 eV off against 0.38, though 70% of those measured at 0.2 eV or more had the right sign. The works were compared with those of 62 pairs, mostly from liquid drops on ceramics or glass and then raised by 28% (the median by which the solid metals' calculated surface energies exceed their liquids' measured surface tensions), and were 0.76 J/m² too high on average, most of all on nitrides, SiC and diamond, and their differences were worse than predicting none (1.04 against 0.54 J/m²). The dipole is unchecked. Where two metals' barriers were calculated to differ by 0.65 eV or more, the measured difference was typically a third of that, so a ranking of metals is the calculation's, and may not hold in real contacts. The 25 electron barriers that were calculated at 0.6 eV or less, with 1.5 eV or more for holes, were 0.5 eV too low on average. About a fifth of the library was added after this comparison: most of its magnets, ordered alloys and semimetals, every crystal of over 24 atoms, and those with Pr, Nd or a noble gas. Eleven electron barriers with those metals, seven of them Cr's, were then 0.77 eV off, or 0.43 without Cr on BN, which was 2.2 eV too low. Three more were stopped unfinished.", "properties": {"electron barrier": {"bar": "missed, with an error in a change of substrate of 0.63 eV, against a bar of 0.40 and 1.31 for predicting no change", "least_change_taken_as_resolved": "0.65 eV"}, "hole barrier": {"bar": "missed, with an error in a change of substrate of 0.80 eV, against a bar of 0.40 and 1.71 for predicting no change", "least_change_taken_as_resolved": "0.8 eV"}}, "failed": {"a barrier's change between two metals on one substrate": "an error of 0.44 eV, against a bar of 0.40 and 0.38 for predicting no change", "work of separation": "an error in a change of 1.04 J/m², against a bar of 0.45 and 0.54 for predicting no change"}}, "known_limit": "Against measurements of liquid metals on crystals with a gap, this method's works of separation did worse than predicting no change. They are those of ideal, clean faces, and can be many times the measured ones, above all on diamond, SiC and nitrides. Our DFT code often warns that a k-mesh, which is shifted off Γ, lacks the crystal's symmetry. For 107 bulk crystals with that warning, the HSE06 gaps were within 0.1 eV of VASP's. Its effect on the slabs is untested.", "warnings": ["Nothing tests how far the two crystals would react in time, or whether this interface could be grown. Other faces, endings or oxygen contents can give very different values."], "caution": "Some of these results are doubtful; see the notes after them.", "substrate": {"formula": "LaP", "space_group": "Fm-3m", "lattice_lengths_A": [6.05, 6.05, 6.05], "face": "(100)", "cells_in_the_ending": 1, "outer_planes_before_relaxing": "LaP, LaP at 3.0 Å", "on_the_relaxed_bare_face": "each element's outermost atom lies at a depth of 0.0 Å for P and 0.0 Å for La", "hse06_gap_eV": 0.07, "r2scan_rvv10_gap_without_spin_orbit_coupling_eV": 0.05, "spin_orbit_coupling_included": true, "bare_ionisation_energy_eV": 3.97, "bare_electron_affinity_eV": 3.9}, "film": {"formula": "YSe", "space_group": "Fm-3m", "lattice_lengths_A": [5.742, 5.742, 5.742], "face": "(100)", "cells_in_the_ending": 1, "outer_planes_before_relaxing": "YSe, YSe at 2.9 Å", "on_the_relaxed_bare_face": "each element's outermost atom lies at a depth of 0.0 Å for Se and 0.5 Å for Y", "note": "The lattice lengths are the unstrained crystal's, and the bare levels the strained film's.", "bare_work_function_eV": 2.74}, "fit": "9 cells of YSe(100) on 8 of LaP(100), with [01-1] along [001], in 146.4 Å² and 218 atoms; the film is strained by −0.7% and −0.7% in the plane and +0.4% along its normal", "values": {"electron_barrier_eV": -0.44, "hole_barrier_eV": 0.52, "work_of_separation_J_per_m2": 0.77, "shortest_distance_across_A": 2.83, "interface_dipole_eV": -0.71}, "standard_errors": {"electron_barrier_eV": 0.44, "hole_barrier_eV": 0.44, "interface_dipole_eV": 0.44}, "definitions": {"electron_barrier_eV": "The substrate's conduction edge less the Fermi level.", "hole_barrier_eV": "The Fermi level less the substrate's valence edge.", "work_of_separation_J_per_m2": "The energy to part the interface into two relaxed slabs, with the film still strained.", "shortest_distance_across_A": "The shortest distance between an atom of the substrate and one of the film.", "interface_dipole_eV": "How far joining raises the film's levels against the substrate's, from where a common vacuum level puts them.", "standard_errors": "Rough allowances for tied endings, a field in a slab, charge in r²SCAN's bands or a semimetal's gap on the k-mesh. They aren't statistical, and leave out the method's own error."}, "search": ["the learned potential PET-MAD, with D3's dispersion, relaxed 32 placings, and has a work of separation of 0.77 J/m² for this one", "LaP ends, before relaxing and in one cell of its face, in LaP, LaP at 3.0 Å", "YSe ends, before relaxing and in one cell of its face, in YSe, YSe at 2.9 Å"], "other_endings": [], "bonding": "shortest distance across 2.83 Å (Y–P, the film's atom first); contacts within 1.17 times their covalent radii and 0.7 Å of both atoms' shortest: Y–P 5.5 per nm² at 2.83–3.36 Å, Se–La 4.1 per nm² at 3.27–3.60 Å, Y–La 5.5 per nm² at 3.58–3.65 Å", "structure": {"cell_A": [[8.556, 8.556, 0.0], [-8.556, 8.556, 0.0], [0.0, 0.0, 50.4]], "symbols": "La P La P La P La P La P La P La P La P La P La P La P La P La P La P La P La P La P La P La P La P La P La P La P La P La P La P La P La P La P La P La P La P La P La P La P La P La P La P La P La P La P La P La P La P La P La P La P La P La P La P La P La P La P La P La P La P La P La P La P La P La P La P La P La P Y Se Y Se Y Se Y Se Y Se Y Se Y Se Y Se Y Se Y Se Y Se Y Se Y Se Y Se Y Se Y Se Y Se Y Se Y Se Y Se Y Se Y Se Y Se Y Se Y Se Y Se Y Se Y Se Y Se Y Se Y Se Y Se Y Se Y Se Y Se Y Se Y Se Y Se Y Se Y Se Y Se Y Se Y Se Y Se Y Se", "substrate_atoms": 128, "positions_from_the_learned_potential_A": [[-2.14, 6.43, 7.34], [-4.28, 4.29, 7.29], [-4.28, 4.29, 10.28], [-2.14, 6.42, 10.25], [-2.14, 6.42, 13.26], [-4.28, 4.28, 13.26], [-4.28, 4.28, 16.29], [-2.14, 6.42, 16.29], [-2.14, 6.42, 19.31], [-4.28, 4.28, 19.31], [-4.28, 4.28, 22.34], [-2.14, 6.42, 22.34], [-2.16, 6.4, 25.28], [4.28, 12.83, 25.35], [4.28, 12.8, 28.18], [-2.21, 6.39, 28.41], [-2.14, 10.71, 7.34], [-4.28, 8.56, 7.29], [-4.28, 8.56, 10.28], [-2.14, 10.7, 10.25], [-2.14, 10.69, 13.26], [-4.28, 8.56, 13.26], [-4.28, 8.56, 16.29], [-2.14, 10.69, 16.29], [-2.14, 10.69, 19.31], [-4.28, 8.56, 19.31], [-4.28, 8.56, 22.34], [-2.14, 10.69, 22.34], [-2.14, 10.7, 25.3], [-4.28, 8.55, 25.34], [-4.25, 8.55, 28.17], [-2.17, 10.74, 28.47], [2.14, 2.15, 7.34], [-0.0, 0.01, 7.29], [0.0, 0.01, 10.28], [2.13, 2.14, 10.25], [2.14, 2.14, 13.26], [0.0, 0.0, 13.26], [0.0, 0.0, 16.29], [2.14, 2.14, 16.29], [2.14, 2.14, 19.31], [0.0, 0.0, 19.31], [0.0, 0.0, 22.34], [2.14, 2.14, 22.34], [-6.41, 10.67, 25.3], [-0.0, 0.02, 25.29], [0.01, 0.06, 28.17], [-6.39, 10.61, 28.49], [2.14, 6.43, 7.34], [-0.0, 4.29, 7.29], [0.0, 4.29, 10.28], [2.13, 6.42, 10.25], [2.14, 6.42, 13.26], [0.0, 4.28, 13.26], [0.0, 4.28, 16.29], [2.14, 6.42, 16.29], [2.14, 6.42, 19.31], [0.0, 4.28, 19.31], [0.0, 4.28, 22.34], [2.14, 6.42, 22.34], [2.17, 6.4, 25.28], [-0.0, 4.28, 25.37], [0.0, 4.33, 28.17], [2.22, 6.39, 28.41], [2.14, 10.71, 7.34], [-0.0, 8.56, 7.29], [0.0, 8.56, 10.28], [2.13, 10.7, 10.25], [2.14, 10.69, 13.26], [0.0, 8.56, 13.26], [0.0, 8.56, 16.29], [2.14, 10.69, 16.29], [2.14, 10.69, 19.31], [0.0, 8.56, 19.31], [0.0, 8.56, 22.34], [2.14, 10.69, 22.34], [2.14, 10.7, 25.3], [-0.0, 8.54, 25.36], [0.0, 8.48, 28.15], [2.17, 10.73, 28.48], [-6.41, 6.43, 7.34], [-0.0, 12.84, 7.29], [0.0, 12.84, 10.28], [2.13, 14.98, 10.25], [-6.42, 6.42, 13.26], [0.0, 12.83, 13.26], [0.0, 12.83, 16.29], [-6.42, 6.42, 16.29], [-6.42, 6.42, 19.31], [0.0, 12.83, 19.31], [0.0, 12.83, 22.34], [-6.42, 6.42, 22.34], [2.11, 14.97, 25.31], [-0.0, 12.8, 25.29], [0.01, 12.74, 28.16], [1.96, 14.96, 28.38], [6.42, 6.43, 7.34], [4.28, 4.29, 7.29], [4.28, 4.29, 10.28], [6.41, 6.42, 10.25], [6.42, 6.42, 13.26], [4.28, 4.28, 13.26], [4.28, 4.28, 16.29], [6.42, 6.42, 16.29], [6.42, 6.42, 19.31], [4.28, 4.28, 19.31], [4.28, 4.28, 22.34], [6.42, 6.42, 22.34], [-2.1, 14.97, 25.31], [-4.28, 12.83, 25.35], [-4.28, 12.81, 28.18], [-1.96, 14.97, 28.38], [-2.14, 2.15, 7.34], [4.28, 8.56, 7.29], [4.28, 8.56, 10.28], [6.41, 10.7, 10.25], [-2.14, 2.14, 13.26], [4.28, 8.56, 13.26], [4.28, 8.56, 16.29], [-2.14, 2.14, 16.29], [-2.14, 2.14, 19.31], [4.28, 8.56, 19.31], [4.28, 8.56, 22.34], [-2.14, 2.14, 22.34], [6.42, 10.67, 25.3], [4.27, 8.55, 25.34], [4.26, 8.55, 28.17], [6.39, 10.6, 28.48], [5.74, 9.2, 42.7], [0.03, 0.64, 43.11], [0.04, 0.64, 40.13], [5.74, 9.19, 39.98], [5.74, 9.19, 37.18], [0.04, 0.64, 37.18], [0.03, 0.65, 34.3], [5.74, 9.19, 34.25], [5.82, 9.3, 31.3], [0.02, 0.56, 31.42], [0.03, 3.49, 42.7], [2.88, 3.49, 43.11], [2.89, 3.49, 40.13], [0.03, 3.49, 39.98], [0.04, 3.49, 37.18], [2.89, 3.49, 37.18], [2.88, 3.48, 34.33], [0.03, 3.49, 34.38], [0.03, 3.39, 31.64], [2.96, 3.56, 31.48], [2.89, 6.34, 42.7], [5.74, 6.34, 43.11], [5.74, 6.34, 40.13], [2.89, 6.34, 39.98], [2.89, 6.34, 37.18], [5.74, 6.34, 37.18], [5.73, 6.34, 34.39], [2.88, 6.34, 34.24], [2.78, 6.35, 31.18], [5.68, 6.32, 31.6], [0.03, 14.9, 42.7], [-5.67, 6.34, 43.11], [-5.67, 6.34, 40.13], [0.03, 14.9, 39.98], [0.04, 14.9, 37.18], [-5.67, 6.34, 37.18], [-5.67, 6.34, 34.38], [0.03, 14.89, 34.17], [0.02, 14.9, 31.0], [-5.63, 6.33, 31.58], [-5.67, 9.2, 42.7], [-2.82, 9.2, 43.11], [-2.82, 9.19, 40.13], [-5.67, 9.19, 39.98], [-5.67, 9.19, 37.18], [-2.82, 9.19, 37.18], [-2.81, 9.19, 34.32], [-5.67, 9.19, 34.25], [-5.77, 9.31, 31.32], [-2.9, 9.11, 31.47], [-2.82, 12.05, 42.7], [0.03, 12.05, 43.11], [0.04, 12.04, 40.13], [-2.82, 12.04, 39.98], [-2.82, 12.04, 37.18], [0.04, 12.04, 37.18], [0.03, 12.01, 34.31], [-2.82, 12.04, 34.26], [-2.73, 11.91, 31.33], [0.03, 12.12, 31.43], [2.89, 12.05, 42.7], [-2.82, 3.49, 43.11], [-2.82, 3.49, 40.13], [2.89, 12.04, 39.98], [2.89, 12.04, 37.18], [-2.82, 3.49, 37.18], [-2.81, 3.49, 34.33], [2.88, 12.04, 34.26], [2.79, 11.91, 31.34], [-2.89, 3.56, 31.49], [-2.82, 6.34, 42.7], [0.03, 6.34, 43.11], [0.04, 6.34, 40.13], [-2.82, 6.34, 39.98], [-2.82, 6.34, 37.18], [0.04, 6.34, 37.18], [0.03, 6.34, 34.31], [-2.82, 6.34, 34.24], [-2.74, 6.34, 31.17], [0.02, 6.33, 31.45], [0.03, 9.2, 42.7], [2.88, 9.2, 43.11], [2.89, 9.19, 40.13], [0.03, 9.19, 39.98], [0.04, 9.19, 37.18], [2.89, 9.19, 37.18], [2.88, 9.2, 34.32], [0.03, 9.18, 34.39], [0.03, 9.27, 31.67], [2.95, 9.12, 31.46]], "relaxed_positions_A": [[-2.14, 6.43, 7.34], [-4.28, 4.29, 7.29], [-4.28, 4.29, 10.28], [-2.14, 6.42, 10.25], [-2.14, 6.42, 13.26], [-4.28, 4.28, 13.26], [-4.28, 4.28, 16.29], [-2.14, 6.42, 16.29], [-2.14, 6.42, 19.31], [-4.28, 4.28, 19.31], [-4.28, 4.28, 22.34], [-2.14, 6.42, 22.34], [-2.16, 6.41, 25.33], [4.28, 12.83, 25.37], [4.27, 12.81, 28.23], [-2.21, 6.4, 28.47], [-2.14, 10.71, 7.34], [-4.28, 8.56, 7.29], [-4.28, 8.56, 10.28], [-2.14, 10.7, 10.25], [-2.14, 10.69, 13.26], [-4.28, 8.56, 13.26], [-4.28, 8.56, 16.29], [-2.14, 10.69, 16.29], [-2.14, 10.69, 19.31], [-4.28, 8.56, 19.31], [-4.28, 8.56, 22.34], [-2.14, 10.69, 22.34], [-2.15, 10.7, 25.33], [-4.28, 8.54, 25.37], [-4.29, 8.55, 28.23], [-2.17, 10.75, 28.47], [2.14, 2.15, 7.34], [-0.0, 0.01, 7.29], [0.0, 0.01, 10.28], [2.13, 2.14, 10.25], [2.14, 2.14, 13.26], [0.0, 0.0, 13.26], [0.0, 0.0, 16.29], [2.14, 2.14, 16.29], [2.14, 2.14, 19.31], [0.0, 0.0, 19.31], [0.0, 0.0, 22.34], [2.14, 2.14, 22.34], [-6.41, 10.68, 25.33], [0.0, 0.01, 25.31], [0.0, 0.04, 28.2], [-6.4, 10.62, 28.47], [2.14, 6.43, 7.34], [-0.0, 4.29, 7.29], [0.0, 4.29, 10.28], [2.13, 6.42, 10.25], [2.14, 6.42, 13.26], [0.0, 4.28, 13.26], [0.0, 4.28, 16.29], [2.14, 6.42, 16.29], [2.14, 6.42, 19.31], [0.0, 4.28, 19.31], [0.0, 4.28, 22.34], [2.14, 6.42, 22.34], [2.16, 6.41, 25.33], [-0.0, 4.28, 25.41], [-0.0, 4.3, 28.23], [2.22, 6.4, 28.47], [2.14, 10.71, 7.34], [-0.0, 8.56, 7.29], [0.0, 8.56, 10.28], [2.13, 10.7, 10.25], [2.14, 10.69, 13.26], [0.0, 8.56, 13.26], [0.0, 8.56, 16.29], [2.14, 10.69, 16.29], [2.14, 10.69, 19.31], [0.0, 8.56, 19.31], [0.0, 8.56, 22.34], [2.14, 10.69, 22.34], [2.15, 10.7, 25.33], [-0.0, 8.54, 25.41], [-0.0, 8.51, 28.22], [2.16, 10.74, 28.48], [-6.41, 6.43, 7.34], [-0.0, 12.84, 7.29], [0.0, 12.84, 10.28], [2.13, 14.98, 10.25], [-6.42, 6.42, 13.26], [0.0, 12.83, 13.26], [0.0, 12.83, 16.29], [-6.42, 6.42, 16.29], [-6.42, 6.42, 19.31], [0.0, 12.83, 19.31], [0.0, 12.83, 22.34], [-6.42, 6.42, 22.34], [2.12, 14.97, 25.32], [-0.0, 12.8, 25.3], [0.0, 12.76, 28.19], [1.98, 14.96, 28.37], [6.42, 6.43, 7.34], [4.28, 4.29, 7.29], [4.28, 4.29, 10.28], [6.41, 6.42, 10.25], [6.42, 6.42, 13.26], [4.28, 4.28, 13.26], [4.28, 4.28, 16.29], [6.42, 6.42, 16.29], [6.42, 6.42, 19.31], [4.28, 4.28, 19.31], [4.28, 4.28, 22.34], [6.42, 6.42, 22.34], [-2.12, 14.97, 25.32], [-4.28, 12.83, 25.37], [-4.27, 12.81, 28.23], [-1.98, 14.96, 28.36], [-2.14, 2.15, 7.34], [4.28, 8.56, 7.29], [4.28, 8.56, 10.28], [6.41, 10.7, 10.25], [-2.14, 2.14, 13.26], [4.28, 8.56, 13.26], [4.28, 8.56, 16.29], [-2.14, 2.14, 16.29], [-2.14, 2.14, 19.31], [4.28, 8.56, 19.31], [4.28, 8.56, 22.34], [-2.14, 2.14, 22.34], [6.41, 10.68, 25.33], [4.28, 8.54, 25.37], [4.28, 8.56, 28.23], [6.4, 10.61, 28.46], [5.73, 9.2, 42.76], [0.03, 0.65, 43.17], [0.03, 0.64, 40.19], [5.73, 9.2, 40.04], [5.73, 9.2, 37.24], [0.03, 0.64, 37.24], [0.03, 0.68, 34.32], [5.73, 9.19, 34.35], [5.83, 9.33, 31.44], [0.03, 0.59, 31.42], [0.03, 3.5, 42.76], [2.88, 3.5, 43.17], [2.88, 3.49, 40.19], [0.03, 3.5, 40.04], [0.03, 3.5, 37.24], [2.88, 3.5, 37.24], [2.87, 3.49, 34.34], [0.03, 3.52, 34.44], [0.04, 3.4, 31.7], [2.95, 3.58, 31.48], [2.88, 6.35, 42.76], [5.73, 6.35, 43.17], [5.73, 6.35, 40.19], [2.88, 6.35, 40.04], [2.88, 6.35, 37.24], [5.73, 6.35, 37.24], [5.72, 6.35, 34.39], [2.88, 6.35, 34.33], [2.78, 6.36, 31.26], [5.69, 6.35, 31.59], [0.03, 14.91, 42.76], [-5.68, 6.35, 43.17], [-5.67, 6.35, 40.19], [0.03, 14.9, 40.04], [0.03, 14.9, 37.24], [-5.67, 6.35, 37.24], [-5.66, 6.35, 34.38], [0.03, 14.9, 34.27], [0.03, 14.92, 31.05], [-5.63, 6.35, 31.58], [-5.68, 9.2, 42.76], [-2.82, 9.2, 43.17], [-2.82, 9.2, 40.19], [-5.67, 9.2, 40.04], [-5.67, 9.2, 37.24], [-2.82, 9.2, 37.24], [-2.81, 9.21, 34.34], [-5.67, 9.19, 34.36], [-5.77, 9.33, 31.46], [-2.88, 9.13, 31.47], [-2.82, 12.06, 42.76], [0.03, 12.05, 43.17], [0.03, 12.05, 40.19], [-2.82, 12.05, 40.04], [-2.82, 12.05, 37.24], [0.03, 12.05, 37.24], [0.03, 12.02, 34.32], [-2.83, 12.06, 34.35], [-2.72, 11.93, 31.42], [0.03, 12.13, 31.42], [2.88, 12.06, 42.76], [-2.82, 3.5, 43.17], [-2.82, 3.49, 40.19], [2.88, 12.05, 40.04], [2.88, 12.05, 37.24], [-2.82, 3.5, 37.24], [-2.81, 3.49, 34.35], [2.89, 12.06, 34.36], [2.78, 11.93, 31.44], [-2.88, 3.57, 31.48], [-2.82, 6.35, 42.76], [0.03, 6.35, 43.17], [0.03, 6.35, 40.19], [-2.82, 6.35, 40.04], [-2.82, 6.35, 37.24], [0.03, 6.35, 37.24], [0.03, 6.35, 34.34], [-2.82, 6.35, 34.33], [-2.73, 6.36, 31.26], [0.03, 6.35, 31.46], [0.03, 9.2, 42.76], [2.88, 9.2, 43.17], [2.88, 9.2, 40.19], [0.03, 9.2, 40.04], [0.03, 9.2, 37.24], [2.88, 9.2, 37.24], [2.87, 9.21, 34.34], [0.03, 9.18, 34.45], [0.04, 9.3, 31.72], [2.95, 9.13, 31.47]], "largest_force_eV_per_A": 0.023}, "notes_on_the_results": {"warnings": ["r²SCAN all but closes LaP's gap, so its edges are less sure.", "The Fermi level has reached r²SCAN's own conduction band, whose carriers hold it back, so the barriers are less sure. The edges are read just behind the relaxed atoms.", "A negative barrier's size isn't reliable, since the edges were corrected after the charge had settled, and the k-mesh misses the band's extremum. It means that there is little or no barrier, and that the other is about the gap."]}, "run_times": ["structure search with the learned potential PET-MAD and D3 (218 atoms): 116 s on 16 vCPUs (Intel Xeon).", "r²SCAN+rVV10 potentials and edges of a bulk crystal in our DFT code (2 atoms): 5 s on 16 vCPUs (AMD EPYC).", "HSE06 band edges of a bulk crystal in our DFT code (2 atoms): 6 s on 16 vCPUs (AMD EPYC).", "r²SCAN+rVV10 relaxation of a slab in our DFT code, 3 runs (90 to 218 atoms): 156 to 2,181 s each on 16 vCPUs (Intel Xeon).", "r²SCAN+rVV10 single point of a slab in our DFT code (218 atoms): 1,163 s on 60 vCPUs (Intel Xeon).", "r²SCAN+rVV10 single point of a slab in our DFT code, 2 runs (90 to 128 atoms): 199 to 239 s each on 16 vCPUs (Intel Xeon)."]}